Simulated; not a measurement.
{"series": "Vacancies, alone or with a guest, diffusing along the coincidence interface of tetragonal MoSi2(110) with bcc Ta(110)", "what_changes": "the moving element", "about": "These values are gathered from the members' own records, and the series may have further members that aren't given here. A pair of members is compared in the methods that have both. The methods disagree on it if two put it in opposite orders, each by more than any stated margin, and it's otherwise too close to tell if one is within that margin. Signs are counted likewise. A percentage is null where the mean size is within the margin. Agreement between methods doesn't show that they're right.", "quantities": [{"quantity": "migration barrier in the easiest direction, in eV", "methods_and_checks": ["r²SCAN forms and saddles in the DFT code, from a learned potential's search, with the other methods as single points on those structures, scaled to their own lattices. They're at 0 K, with one defect in a small periodic cell. Each migration barrier counts from the lowest state in its own cell, so an interface that binds the mover can have a higher one than the crystal and still carry more. A migration barrier leaves out the cost of forming the defect. Antisites weren't sought beside a guest, while one of the host's own defects stands for any small group that was found with that atom less or more. Guests weren't tried inside the liner or cap. This sort missed its lab check, of activation energies along wires' interfaces. Differences between liners or caps were off by 0.39 eV, or 128% of their measured size. Real liners and caps are often amorphous, and ours are crystals."], "members": [{"member": "the Si vacancy", "r²SCAN": 0.76, "PBEsol": 0.8, "RPBE": 0.74}, {"member": "S in place of Si, with one Si vacancy", "r²SCAN": 2.03, "PBEsol": 1.85, "RPBE": 1.83}, {"member": "the Mo vacancy", "r²SCAN": 3.87, "PBEsol": 3.7, "RPBE": 3.53}], "agreement": {"margin": 0.05, "all methods": {"on_each_member's_sign": {"agree": 3, "disagree": 0}, "on_each_pair's_order": {"agree": 3, "disagree": 0}}, "PBEsol against r²SCAN": {"on_each_member's_sign": {"agree": 3, "disagree": 0}, "on_each_pair's_order": {"agree": 3, "disagree": 0}, "mean_difference": -0.103, "mean_absolute_difference_as_percent_of_the_mean_size": 5.9, "mean_absolute_difference_in_changes_between_members_as_percent_of_their_mean_size": 7.1}, "RPBE against r²SCAN": {"on_each_member's_sign": {"agree": 3, "disagree": 0}, "on_each_pair's_order": {"agree": 3, "disagree": 0}, "mean_difference": -0.187, "mean_absolute_difference_as_percent_of_the_mean_size": 8.4, "mean_absolute_difference_in_changes_between_members_as_percent_of_their_mean_size": 10.3}}}, {"quantity": "segregation energy of the lowest state, in eV (negative where it's bound)", "methods_and_checks": ["r²SCAN forms and saddles in the DFT code, from a learned potential's search, with the other methods as single points on those structures, scaled to their own lattices. They're at 0 K, with one defect in a small periodic cell. Each migration barrier counts from the lowest state in its own cell, so an interface that binds the mover can have a higher one than the crystal and still carry more. A migration barrier leaves out the cost of forming the defect. Antisites weren't sought beside a guest, while one of the host's own defects stands for any small group that was found with that atom less or more. Guests weren't tried inside the liner or cap. This sort missed its lab check, of activation energies along wires' interfaces. Differences between liners or caps were off by 0.39 eV, or 128% of their measured size. Real liners and caps are often amorphous, and ours are crystals. The perfect crystal's energy, from which a segregation energy counts, is corrected to a cell of 432 sites, by a method's own change there, or else by that of r²SCAN (or RPBE, for RPBE+D4). In MoSi2 and WSi2 a defect's energy can converge slowly with the cell's size. So a weak binding's sign may differ at a lower coverage. "], "members": [{"member": "the Si vacancy", "r²SCAN": -0.2, "PBEsol": -0.14, "RPBE": -0.11}, {"member": "S in place of Si, with one Si vacancy", "r²SCAN": -1.48, "PBEsol": -1.29, "RPBE": -1.31}, {"member": "the Mo vacancy", "r²SCAN": -1.22, "PBEsol": -1.03, "RPBE": -1.0}], "agreement": {"margin": 0.05, "all methods": {"on_each_member's_sign": {"agree": 3, "disagree": 0}, "on_each_pair's_order": {"agree": 3, "disagree": 0}}, "PBEsol against r²SCAN": {"on_each_member's_sign": {"agree": 3, "disagree": 0}, "on_each_pair's_order": {"agree": 3, "disagree": 0}, "mean_difference": 0.147, "mean_absolute_difference_as_percent_of_the_mean_size": 15.2, "mean_absolute_difference_in_changes_between_members_as_percent_of_their_mean_size": 10.2}, "RPBE against r²SCAN": {"on_each_member's_sign": {"agree": 3, "disagree": 0}, "on_each_pair's_order": {"agree": 3, "disagree": 0}, "mean_difference": 0.16, "mean_absolute_difference_as_percent_of_the_mean_size": 16.6, "mean_absolute_difference_in_changes_between_members_as_percent_of_their_mean_size": 10.2}}}, {"quantity": "migration barrier in the easiest direction less the perfect crystal's, in eV", "methods_and_checks": ["r²SCAN forms and saddles in the DFT code, from a learned potential's search, with the other methods as single points on those structures, scaled to their own lattices. They're at 0 K, with one defect in a small periodic cell. Each migration barrier counts from the lowest state in its own cell, so an interface that binds the mover can have a higher one than the crystal and still carry more. A migration barrier leaves out the cost of forming the defect. Antisites weren't sought beside a guest, while one of the host's own defects stands for any small group that was found with that atom less or more. Guests weren't tried inside the liner or cap. This sort missed its lab check, of activation energies along wires' interfaces. Differences between liners or caps were off by 0.39 eV, or 128% of their measured size. Real liners and caps are often amorphous, and ours are crystals."], "members": [{"member": "the Si vacancy", "r²SCAN": 0.18, "PBEsol": 0.21, "RPBE": 0.21}, {"member": "S in place of Si, with one Si vacancy", "r²SCAN": 0.88, "PBEsol": 0.72, "RPBE": 0.78}, {"member": "the Mo vacancy", "r²SCAN": -2.03, "PBEsol": -1.92, "RPBE": -1.8}], "agreement": {"margin": 0.05, "all methods": {"on_each_member's_sign": {"agree": 3, "disagree": 0}, "on_each_pair's_order": {"agree": 3, "disagree": 0}}, "PBEsol against r²SCAN": {"on_each_member's_sign": {"agree": 3, "disagree": 0}, "on_each_pair's_order": {"agree": 3, "disagree": 0}, "mean_difference": -0.00667, "mean_absolute_difference_as_percent_of_the_mean_size": 9.7, "mean_absolute_difference_in_changes_between_members_as_percent_of_their_mean_size": 9.3}, "RPBE against r²SCAN": {"on_each_member's_sign": {"agree": 3, "disagree": 0}, "on_each_pair's_order": {"agree": 3, "disagree": 0}, "mean_difference": 0.0533, "mean_absolute_difference_as_percent_of_the_mean_size": 11.7, "mean_absolute_difference_in_changes_between_members_as_percent_of_their_mean_size": 11.3}}}, {"quantity": "activation energy of that mover's dilute flux in the easiest direction less the perfect crystal's, in eV (with the segregation energy counted)", "methods_and_checks": ["r²SCAN forms and saddles in the DFT code, from a learned potential's search, with the other methods as single points on those structures, scaled to their own lattices. They're at 0 K, with one defect in a small periodic cell. Each migration barrier counts from the lowest state in its own cell, so an interface that binds the mover can have a higher one than the crystal and still carry more. A migration barrier leaves out the cost of forming the defect. Antisites weren't sought beside a guest, while one of the host's own defects stands for any small group that was found with that atom less or more. Guests weren't tried inside the liner or cap. This sort missed its lab check, of activation energies along wires' interfaces. Differences between liners or caps were off by 0.39 eV, or 128% of their measured size. Real liners and caps are often amorphous, and ours are crystals. The perfect crystal's energy, from which a segregation energy counts, is corrected to a cell of 432 sites, by a method's own change there, or else by that of r²SCAN (or RPBE, for RPBE+D4). In MoSi2 and WSi2 a defect's energy can converge slowly with the cell's size. So a weak binding's sign may differ at a lower coverage. "], "members": [{"member": "the Si vacancy", "r²SCAN": -0.02, "PBEsol": 0.07, "RPBE": 0.1}, {"member": "S in place of Si, with one Si vacancy", "r²SCAN": -0.6, "PBEsol": -0.57, "RPBE": -0.52}, {"member": "the Mo vacancy", "r²SCAN": -3.25, "PBEsol": -2.95, "RPBE": -2.8}], "agreement": {"margin": 0.05, "all methods": {"on_each_member's_sign": {"agree": 2, "disagree": 0, "too_close_to_tell": 1}, "on_each_pair's_order": {"agree": 3, "disagree": 0}}, "PBEsol against r²SCAN": {"on_each_member's_sign": {"agree": 2, "disagree": 0, "too_close_to_tell": 1}, "on_each_pair's_order": {"agree": 3, "disagree": 0}, "mean_difference": 0.14, "mean_absolute_difference_as_percent_of_the_mean_size": 10.9, "mean_absolute_difference_in_changes_between_members_as_percent_of_their_mean_size": 8.4}, "RPBE against r²SCAN": {"on_each_member's_sign": {"agree": 2, "disagree": 0, "too_close_to_tell": 1}, "on_each_pair's_order": {"agree": 3, "disagree": 0}, "mean_difference": 0.217, "mean_absolute_difference_as_percent_of_the_mean_size": 16.8, "mean_absolute_difference_in_changes_between_members_as_percent_of_their_mean_size": 11.5}}}]}